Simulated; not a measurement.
{"material": "amorphous As₁₆Ge₁₄Si₁₁Se₅₉", "family": "chalcogenide glasses", "design": {"Ge": 14, "As": 16, "Sb": 0, "Si": 11, "Ga": 0, "chalcogens": {"Se": 100}}, "nominal_atomic_percent": {"As": 16, "Ge": 14, "Si": 11, "Se": 59.0}, "method": "One small cell of this glass, which a learned potential quenched from the melt. r²SCAN-D3 in the DFT code relaxed the atoms without spin, in a cell whose volume the potential had set, and HSE06 was run on the result. A gap lies between a cell's highest filled and lowest empty levels at Γ. The gap without tail states leaves about four orbitals per hundred atoms out of each band. The formation energy is from the elements' crystals, with no correction. The quench is many orders of magnitude faster than any real melt's, and the glass has no hydrogen or pores, so a deposited film may be denser or lighter. This composition may crystallise or unmix when it is really melted. In tests r²SCAN-D3 lowered the potential's resting cells by 20 to 75 meV/atom, so the potential's structures are approximate.", "check_against_measurements": "None of these values has been checked against measurements.", "atoms_in_the_cell": {"As": 12, "Ge": 11, "Se": 46, "Si": 9}, "shows_crystalline_order": false, "formation_energy_ev_per_atom": -0.207, "r2scan_gap_ev": 1.355, "r2scan_gap_without_tail_states_ev": 1.935, "hse06_gap_ev": 1.831, "hse06_gap_without_tail_states_ev": 2.49, "relaxation": {"converged": true, "steps": 8, "energy_change_ev": -0.951, "largest_force_left_ev_per_angstrom": 0.051}, "structure_from_the_learned_potential": {"cubic_cell_side_angstrom": 13.463, "positions_angstrom": {"As": [[10.023, 0.045, 2.768], [3.535, 7.682, 9.404], [10.298, 4.052, 9.06], [4.886, 8.376, 2.138], [4.488, 0.598, 11.372], [2.058, 12.921, 3.785], [4.356, 2.379, 8.141], [4.029, 1.985, 4.559], [8.065, 0.095, 4.254], [4.931, 2.932, 10.547], [7.388, 2.644, 10.19], [11.992, 10.707, 9.595]], "Ge": [[3.812, 0.154, 9.021], [12.164, 2.962, 6.081], [10.758, 11.19, 3.009], [0.996, 3.038, 11.544], [8.698, 13.142, 0.756], [1.389, 12.443, 10.968], [6.228, 2.098, 1.783], [11.424, 6.293, 6.022], [9.458, 0.829, 6.255], [8.453, 3.001, 12.389], [10.134, 7.51, 9.406]], "Se": [[11.854, 2.217, 9.331], [10.802, 9.133, 10.969], [1.539, 13.091, 8.719], [0.413, 8.04, 4.5], [12.705, 5.91, 1.142], [1.29, 11.476, 5.565], [3.077, 6.764, 2.096], [11.198, 10.469, 5.202], [2.224, 0.793, 12.356], [7.926, 6.749, 9.908], [13.23, 4.545, 4.586], [6.527, 7.207, 3.49], [6.959, 5.422, 6.511], [9.078, 9.816, 2.057], [12.963, 2.332, 13.389], [8.839, 12.196, 7.432], [6.014, 8.758, 7.055], [0.443, 9.418, 8.751], [11.832, 0.712, 5.501], [11.862, 5.886, 9.225], [10.056, 4.041, 6.515], [3.945, 2.586, 2.224], [1.661, 1.591, 4.833], [4.581, 7.083, 11.499], [10.129, 4.74, 12.228], [12.675, 11.865, 11.606], [9.098, 10.918, 13.434], [3.401, 6.447, 5.754], [6.82, 3.902, 0.362], [0.932, 7.6, 12.177], [2.228, 5.621, 9.35], [7.419, 0.221, 10.386], [2.946, 10.71, 11.466], [12.949, 10.907, 2.129], [6.517, 1.771, 7.118], [10.259, 6.743, 3.91], [6.36, 13.377, 0.856], [2.555, 4.32, 13.02], [0.111, 3.073, 7.976], [4.397, 13.063, 4.366], [3.853, 9.738, 3.869], [10.434, 3.442, 2.275], [5.147, 11.879, 8.084], [7.461, 2.365, 3.793], [9.635, 8.289, 7.198], [9.844, 1.095, 12.723]], "Si": [[1.782, 8.972, 10.538], [11.638, 5.204, 3.033], [13.295, 10.264, 4.296], [11.595, 4.066, 0.401], [7.619, 7.253, 7.704], [6.968, 13.241, 8.171], [2.655, 7.819, 4.071], [5.615, 7.027, 5.586], [2.544, 6.054, 11.583]]}}, "structure_relaxed_by_dft": {"cubic_cell_side_angstrom": 13.463, "positions_angstrom": {"As": [[10.037, 0.078, 2.922], [3.625, 7.855, 9.438], [10.307, 4.081, 9.053], [5.173, 8.373, 2.1], [4.514, 0.562, 11.432], [2.273, 13.062, 3.871], [4.371, 2.268, 8.154], [4.147, 2.073, 4.709], [8.12, 0.118, 4.475], [4.897, 2.896, 10.552], [7.322, 2.48, 10.154], [11.896, 10.786, 9.477]], "Ge": [[3.82, 0.088, 9.096], [12.211, 2.967, 5.928], [10.803, 11.218, 3.071], [1.024, 2.99, 11.551], [8.596, 13.065, 1.017], [1.269, 12.519, 10.981], [6.084, 2.026, 1.916], [11.653, 6.344, 6.007], [9.424, 0.935, 6.537], [8.234, 2.837, 12.425], [10.135, 7.52, 9.454]], "Se": [[11.965, 2.355, 9.203], [10.716, 9.255, 10.924], [1.505, 13.24, 8.766], [0.513, 8.084, 4.286], [12.439, 5.932, 0.98], [1.627, 11.353, 5.442], [3.146, 7.101, 1.799], [11.444, 10.471, 5.248], [2.206, 0.784, 12.413], [7.872, 6.84, 9.854], [13.196, 4.434, 4.273], [6.572, 6.828, 3.352], [6.821, 5.336, 6.634], [9.317, 9.657, 2.037], [12.899, 2.283, 13.33], [8.76, 12.035, 7.375], [6.255, 8.775, 6.622], [0.394, 9.576, 8.712], [11.799, 0.682, 5.653], [11.843, 5.89, 9.467], [10.202, 4.192, 6.504], [3.827, 2.55, 2.342], [1.822, 1.563, 5.212], [4.474, 7.336, 11.657], [9.918, 4.531, 12.1], [12.444, 12.139, 11.428], [9.073, 10.928, 0.073], [3.429, 6.449, 5.551], [6.587, 3.761, 0.386], [0.749, 7.556, 11.939], [2.555, 5.692, 9.32], [7.366, 0.096, 10.446], [2.673, 10.723, 11.622], [13.041, 11.171, 2.148], [6.461, 1.579, 7.182], [10.32, 6.808, 3.967], [6.238, 13.279, 1.098], [2.434, 4.414, 13.049], [0.142, 3.305, 7.844], [4.555, 13.156, 4.635], [4.111, 9.736, 3.833], [10.248, 3.451, 2.15], [5.079, 11.716, 8.25], [7.451, 2.359, 3.814], [9.748, 8.075, 7.156], [9.658, 1.028, 12.9]], "Si": [[1.724, 8.971, 10.463], [11.463, 5.211, 2.905], [0.014, 10.33, 4.213], [11.469, 3.963, 0.287], [7.62, 7.238, 7.602], [6.939, 13.034, 8.239], [2.75, 7.904, 3.884], [5.663, 6.902, 5.418], [2.531, 6.101, 11.597]]}}, "run_times": ["a learned potential's quench at 0.5 K/ps in LAMMPS, 4 melts to a run, 4 runs (400 atoms): 6,485 to 6,581 s each on 4 vCPUs (AMD EPYC).", "a learned potential's quench of 6 small cells in LAMMPS (78 atoms): 220 s on 4 vCPUs (AMD EPYC).", "r²SCAN-D3 relaxation, 6 runs (76 to 82 atoms): 81 to 392 s each on 16 vCPUs (AMD EPYC, Intel Xeon).", "r²SCAN-D3 single point, 6 runs (76 to 82 atoms): 10 to 27 s each on 16 vCPUs (AMD EPYC, Intel Xeon).", "HSE06 single point, 6 runs (76 to 82 atoms): 27 to 102 s each on 16 vCPUs (AMD EPYC, Intel Xeon)."]}